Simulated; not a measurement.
{"formula": "Sc3Rh2Ge3", "space_group": "Cmcm", "property": "plasma frequency and Fermi velocity", "method": {"name": "r²SCAN", "program": "The DFT code and BoltzTraP2 26.3.1", "known_error": "In our tests on 28 metals, its plasma frequencies missed the measured ones by 13% in the median and were mostly too high, most of all in the magnets Fe and FeSn, at 1.7 and 2.6 times the measured."}, "notes": ["BoltzTraP2 interpolated the bands from 147 irreducible k-points. The sums over the Fermi surface are at 300 K, without spin–orbit coupling. The plasma frequency is Drude's, unscreened. All electrons are taken to have one mean free path λ, which isn't calculated. Correlations that make electrons heavier are left out."], "structure": {"cell": {"a": 4.083, "b": 10.357, "c": 13.265}, "sites": [["Sc", "4c", 0, 0.1576, 0.25], ["Sc", "8f", 0, 0.4224, 0.1123], ["Rh", "8f", 0, 0.2812, 0.5888], ["Ge", "4c", 0, 0.8552, 0.25], ["Ge", "8f", 0, 0.1078, 0.044]], "relaxed_in": "r²SCAN", "starting_structure": "a guess, made by putting other elements into a structure that a learned potential had relaxed, and scaling its cell"}, "values": {"plasma_frequency_eV": 2.37, "rms_fermi_velocity_1e5_m_per_s": 2.86, "resistivity_times_mean_free_path_1e-16_ohm_m2": 26.6, "lowest_plasma_frequency_eV": 1.82, "highest_plasma_frequency_eV": 2.9, "resistivity_times_mean_free_path_along_best_axis_1e-16_ohm_m2": 19.4, "resistivity_times_mean_free_path_along_worst_axis_1e-16_ohm_m2": 42.5}, "ground_state": {"method": "r²SCAN", "program": "dft", "energy_above_hull_meV_per_atom": 30, "magnetic_order": "none"}, "notes_on_the_results": {"notes": ["The plasma frequency is 2.90 eV along a, 2.28 along b and 1.82 along c, with a root mean square of 2.37. On their own k-mesh, these sums have 0.46 states per eV and atom at the Fermi level.", "The resistivity times λ is 19.4 × 10⁻¹⁶ Ω m² along a, 26.7 along b and 42.5 along c, with a harmonic mean of 26.6."]}, "run_times": {"this_property": ["r²SCAN single point with band energies, 3 runs (16 atoms, 160 k-points): from 11 s (bands at 60 k-points) to 40 s (bands at 320 k-points) on 16 vCPUs, summing to 73 s.", "BoltzTraP2, band interpolation and Boltzmann transport, 2 runs (16 atoms): 2 s (9 bands, 60 irreducible k-points) and 3 s (10 bands, 147 irreducible k-points) on 4 vCPUs (Intel Xeon).", "Together these used 20 vCPU-minutes."]}}